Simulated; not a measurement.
{"formula": "TaMoPt6", "space_group": "Pmm2", "property": "plasma frequency and Fermi velocity", "method": {"name": "r²SCAN", "program": "The DFT code and BoltzTraP2 26.3.1", "known_error": "In our tests on 28 metals, its plasma frequencies missed the measured ones by 13% in the median and were mostly too high, most of all in the magnets Fe and FeSn, at 1.7 and 2.6 times the measured."}, "notes": ["BoltzTraP2 interpolated the bands from 686 irreducible k-points. The sums over the Fermi surface are at 300 K, without spin–orbit coupling. The plasma frequency is Drude's, unscreened. All electrons are taken to have one mean free path λ, which isn't calculated. Correlations that make electrons heavier are left out."], "values": {"plasma_frequency_eV": 3.28, "rms_fermi_velocity_1e5_m_per_s": 3.51, "resistivity_times_mean_free_path_1e-16_ohm_m2": 17.9, "lowest_plasma_frequency_eV": 1.9, "highest_plasma_frequency_eV": 4.31, "resistivity_times_mean_free_path_along_best_axis_1e-16_ohm_m2": 10.8, "resistivity_times_mean_free_path_along_worst_axis_1e-16_ohm_m2": 54.2}, "structure": {"cell": {"a": 4.577, "b": 5.522, "c": 4.873}, "sites": [["Ta", "1a", 0, 0, 0], ["Mo", "1d", 0.5, 0.5, 0.3208], ["Pt", "1b", 0, 0.5, 0.0128], ["Pt", "1c", 0.5, 0, 0.3166], ["Pt", "2g", 0, 0.253, 0.4968], ["Pt", "2h", 0.5, 0.2523, 0.8239]], "relaxed_in": "r²SCAN", "starting_structure": "a guess, made by putting other elements into another crystal's structure, and relaxing or resizing it with learned potentials"}, "ground_state": {"method": "r²SCAN", "program": "dft", "energy_above_hull_meV_per_atom": 13, "magnetic_order": "none"}, "notes_on_the_results": {"notes": ["The plasma frequency is 4.31 eV along b, 3.17 along a and 1.90 along c, with a root mean square of 3.28. On their own k-mesh, these sums have 0.51 states per eV and atom at the Fermi level.", "The resistivity times λ is 10.8 × 10⁻¹⁶ Ω m² along b, 17.8 along a and 54.2 along c, with a harmonic mean of 17.9."]}, "run_times": {"this_property": ["r²SCAN single point with band energies (8 atoms, 360 k-points, bands at 112 k-points): 23 s on 4 vCPUs (AMD EPYC).", "r²SCAN single point with band energies, 4 runs (8 atoms, 360 k-points): from 13 s (bands at 288 k-points) to 21 s (bands at 320 k-points) on 16 vCPUs (AMD EPYC), summing to 72 s.", "BoltzTraP2, band interpolation and Boltzmann transport, 3 runs (8 atoms, 6 bands): from 4 s (112 irreducible k-points) to 6 s (686 irreducible k-points) on 4 vCPUs (AMD EPYC), summing to 14 s.", "Together these used 22 vCPU-minutes."]}}